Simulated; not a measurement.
{"title": "Ordered monolayers of R–Si(OH)₃ (R = undecyl) on hydroxylated α-Al₂O₃(0001), with 15.3 bridging OH per nm²", "method": "Plane-wave PAW DFT in VASP 6.6.1, at 0 K with no vibrations. rev-vdW-DF2 relaxed the structures, and r²SCAN+rVV10, optB88-vdW and BEEF-vdW are single points on those. The three vdW-DFs use VASP's recommended PAW datasets at 500 eV, and r²SCAN+rVV10 harder ones at 600 eV. The single points have real-space projectors, a dipole correction and on a metal a finer mesh of k-points than the relaxations. Smearing is Gaussian, of 0.15 eV on a metal and otherwise 0.03, and energies are extrapolated to none. At each density, rigid molecules with extended chains were packed from random starts, the learned potential PET-MAD-S with D3 relaxed and varied the best of those, and DFT relaxed the lowest few. The free molecule is the lowest of up to four conformers, with its chain extended. Where a layer seemed to lie too high it had a further start, which was built from a like layer with another tail or on a like face, or came from a longer search on the potential.", "known_errors": "This kind of calculation missed our marks against measured monolayers, each of which was compared at its measured density, or else at the one with the lowest energy per molecule. For 33 layers the change of work function was off by 0.5 to 0.6 eV (69 to 87%, by the functional), mostly too negative, which is about as poor as guessing one value. Only 8 of those were measured from a clean face, and there rev-vdW-DF2 was off by 0.4 eV (56%). The tilts of 22 were off by 23° (109%), mostly too large. The thicknesses of 13 were off by 18%, and the densities of 18 by 19%, both mostly too small. The energies are unchecked. A second, harder search of 55 random layers found a packing over 0.1 eV lower for 3 of them, by up to 0.3 eV (16%). It moved their changes of work function, which depend strongly on the packing, by about 0.14 eV (12%) on average, and by up to 1.6 eV. Finer k-points moved 16 layers' energies by at most 0.02 eV (0.3% on average). The layer is a perfect crystal with at most three molecules in its cell, on a flat face. So small a cell can space the heads unevenly, which overstates a layer's crowding. A real layer has disordered chains, domains and pinholes, and may rebuild the face, as thiolates do on Cu, Ag and Au by binding adatoms. The search started from the stated form of the head, with acidic protons free to move, so another form may be lower. No barrier to forming the layer, or to its falling apart, was calculated. The energies leave out the entropy that a gas loses on binding, and any solvent, so they don't by themselves say which density forms. Its silanols aren't condensed with each other, as a real silane layer's partly are.", "face": {"name": "hydroxylated α-Al₂O₃(0001), with 15.3 bridging OH per nm²", "made": "The slab was cut from the bulk crystal, with 4 Al–O₃–Al layers, of which the lowest is held. Each outer Al was replaced by three H. Its back is bare and relaxed. It keeps the lattice constants of r²SCAN+rVV10, and was relaxed again in each layer's own cell."}, "molecule": {"formula": "C₁₁H₂₆O₃Si", "smiles": "O[Si](O)(O)CCCCCCCCCCC", "R": "undecyl"}, "equation": "O–H* + R–Si(OH)₃ → O–Si(OH)₂R* + H₂O", "notation": "* marks what is on the face, and a negative energy is downhill from the clean face and the gas. A tilt is from the face's normal, and the thickness runs from the clean face's highest atom to each molecule's highest, both other than H, and is averaged over the cell's molecules. The change of work function is that of the vacuum level over the face, against that under the slab. It leaves out band bending.", "layers": [{"molecules_per_nm²": 5.11, "area_per_molecule_Å²": 19.6, "molecules_in_the_cell": 1, "k_points": "4×4", "energy_of_the_equation_per_molecule_eV": {"rev-vdW-DF2": -0.8, "r²SCAN+rVV10": -0.82, "optB88-vdW": -1.25, "BEEF-vdW": -0.19}, "energy_per_area_in_rev-vdW-DF2_eV_per_nm²": -4.1, "change_of_work_function_eV": {"rev-vdW-DF2": 0.94, "r²SCAN+rVV10": 1.02, "optB88-vdW": 0.95, "BEEF-vdW": 0.97}, "tilt_of_each_tail_degrees": [10], "thickness_Å": 15.9, "gauche_bonds_within_the_cell's_tails": 0, "each_molecule's_bonds_to_the_face_Å": ["Si–O 1.66"], "packings_relaxed_with_the_potential": 80, "DFT's_other_packings_above_it_eV_per_molecule": [0.02, 0.1]}, {"molecules_per_nm²": 3.41, "area_per_molecule_Å²": 29.3, "molecules_in_the_cell": 2, "k_points": "2×4", "energy_of_the_equation_per_molecule_eV": {"rev-vdW-DF2": -1.28, "r²SCAN+rVV10": -1.32, "optB88-vdW": -1.73}, "energy_per_area_in_rev-vdW-DF2_eV_per_nm²": -4.3, "change_of_work_function_eV": {"rev-vdW-DF2": 1.75, "r²SCAN+rVV10": 1.82, "optB88-vdW": 1.76}, "tilt_of_each_tail_degrees": [52, 51], "thickness_Å": 10.8, "gauche_bonds_within_the_cell's_tails": 0, "each_molecule's_bonds_to_the_face_Å": ["Si–O 1.69", "Si–O 1.68"], "packings_relaxed_with_the_potential": 80, "DFT's_other_packings_above_it_eV_per_molecule": [0.04, 0.08, 0.17]}], "between_the_densities": {"molecules_per_nm²_with_the_lowest_energy_per_molecule": {"rev-vdW-DF2": 3.41, "r²SCAN+rVV10": 3.41, "optB88-vdW": 3.41, "BEEF-vdW": 3.41}, "one_density_is_within_0.05_eV_of_the_lowest_in_every_method": true, "energy_of_each_added_molecule_eV": {"from 3.41 to 5.11 per nm²": {"rev-vdW-DF2": 0.1, "r²SCAN+rVV10": 0.2, "optB88-vdW": -0.3}}, "note": "An added molecule's energy is a small difference between two layers, which magnifies their errors several times."}, "structure_of_one_layer": {"molecules_per_nm²": 3.41, "cell_Å": [[1.797, 12.447, 0.0], [-4.491, 1.556, 0.0], [0.0, 0.0, 42.0]], "atoms_Å": ["Al -4.49 1.56 1.00 held", "O 1.12 8.37 1.14 held", "O -0.62 3.01 1.14 held", "O -3.19 2.62 1.14 held", "Al -3.59 4.15 2.00 held", "Al -1.80 2.07 2.30", "O -3.87 5.60 3.31", "O -0.22 1.63 3.30", "O -2.20 3.66 3.31", "Al -1.79 9.33 4.17", "Al -3.59 4.16 4.65", "O -0.62 3.20 5.53", "O -3.41 2.53 5.53", "O -2.26 5.16 5.50", "Al -1.85 2.07 6.49", "Al -0.86 4.66 6.75", "O -2.06 3.59 7.64", "H -2.94 4.04 7.66", "O -0.20 8.90 7.59", "H -0.03 7.93 7.60", "O -2.14 10.90 7.63", "H -1.36 11.52 7.65", "Al -0.90 4.67 1.00 held", "O -1.57 0.59 1.14 held", "O -1.52 7.68 1.14 held", "O 0.40 5.74 1.14 held", "Al 0.00 7.26 2.00 held", "Al -2.69 6.74 2.30", "O -0.28 8.70 3.30", "O -1.11 6.29 3.30", "O -3.09 8.33 3.30", "Al -4.49 1.56 4.18", "Al 0.01 7.24 4.64", "O -1.52 7.88 5.51", "O 0.25 5.62 5.52", "O -3.17 9.79 5.51", "Al -2.66 6.75 6.49", "Al -1.76 9.33 6.76", "O -2.83 8.23 7.83", "O -3.05 1.13 7.66", "H -3.06 1.49 8.57", "O -0.50 1.46 7.82", "Al -1.80 9.34 1.00 held", "O -2.47 5.26 1.14 held", "O -2.42 12.34 1.14 held", "O -0.50 10.40 1.14 held", "Al -0.90 11.93 2.00 held", "Al 0.90 9.85 2.30", "O -1.18 13.39 3.30", "O -2.02 10.96 3.29", "O 0.50 11.46 3.30", "Al -0.90 4.66 4.18", "Al -0.90 11.93 4.63", "O -2.43 12.57 5.48", "O -0.68 10.29 5.46", "O 0.38 12.95 5.53", "Al 0.92 9.84 6.40", "Al -0.07 0.01 6.77", "O 0.58 11.29 7.61", "H 0.77 10.99 8.51", "O -3.83 5.73 7.65", "H -3.79 5.96 8.59", "O -1.24 6.19 7.62", "H -1.15 6.47 8.56", "Si -2.64 8.29 9.51", "O -2.93 9.87 9.90", "O -1.13 7.78 9.93", "C -3.69 7.20 10.62", "C -2.96 6.04 11.33", "C -3.81 5.42 12.44", "C -3.17 4.19 13.10", "C -4.17 3.41 13.94", "C -3.59 2.15 14.58", "C -4.61 1.39 15.43", "C -4.05 0.13 16.10", "C -5.08 -0.59 16.97", "C -4.54 -1.87 17.62", "C -5.58 -2.56 18.51", "H -2.64 10.45 9.13", "H -0.30 8.30 9.80", "H -4.03 7.93 11.39", "H -4.64 6.84 10.19", "H -2.69 5.25 10.59", "H -2.00 6.40 11.74", "H -4.01 6.19 13.21", "H -4.79 5.14 12.02", "H -2.30 4.50 13.71", "H -2.77 3.52 12.32", "H -5.03 3.13 13.31", "H -4.58 4.06 14.74", "H -3.19 1.48 13.79", "H -2.71 2.42 15.21", "H -5.00 2.07 16.22", "H -5.48 1.12 14.81", "H -3.68 -0.56 15.32", "H -3.16 0.40 16.71", "H -5.43 0.10 17.76", "H -5.97 -0.84 16.36", "H -4.20 -2.56 16.83", "H -3.65 -1.63 18.22", "H -5.89 -1.91 19.34", "H -5.19 -3.49 18.94", "H -6.49 -2.81 17.93", "Si -5.05 3.00 9.50", "O -5.46 4.57 9.88", "O -3.59 2.55 10.07", "C -6.18 1.81 10.42", "C -5.52 0.64 11.18", "C -6.55 -0.09 12.06", "C -5.98 -1.27 12.85", "C -7.06 -1.99 13.66", "C -6.54 -3.22 14.41", "C -7.60 -3.90 15.27", "C -7.10 -5.15 15.99", "C -8.17 -5.81 16.87", "C -7.69 -7.09 17.56", "C -8.77 -7.75 18.40", "H -5.83 4.97 9.02", "H -2.73 3.02 10.16", "H -6.68 2.45 11.18", "H -7.00 1.43 9.80", "H -5.06 -0.09 10.48", "H -4.69 1.01 11.80", "H -6.99 0.65 12.76", "H -7.39 -0.44 11.43", "H -5.18 -0.91 13.53", "H -5.50 -1.98 12.15", "H -7.88 -2.30 12.98", "H -7.52 -1.28 14.38", "H -6.13 -3.94 13.68", "H -5.68 -2.93 15.05", "H -7.99 -3.18 16.01", "H -8.47 -4.17 14.63", "H -6.74 -5.89 15.24", "H -6.22 -4.90 16.61", "H -8.51 -5.09 17.63", "H -9.06 -6.04 16.25", "H -7.32 -7.80 16.79", "H -6.81 -6.85 18.19", "H -9.11 -7.08 19.21", "H -8.41 -8.68 18.87", "H -9.65 -8.01 17.79"]}, "run_times": ["rev-vdW-DF2 relaxation of a molecule in VASP, with the learned potential PET-MAD-S choosing the steps, 3 runs (41 atoms): 460 to 1,020 s each on 32 vCPUs (AMD EPYC, Intel Xeon).", "single points of a molecule in VASP, in rev-vdW-DF2, optB88-vdW, BEEF-vdW (41 atoms): 551 s on 32 vCPUs (AMD EPYC).", "single points of a molecule in VASP, in r²SCAN+rVV10 (41 atoms): 434 s on 32 vCPUs (Intel Xeon).", "rev-vdW-DF2 relaxation of a molecule in VASP, with the learned potential PET-MAD-S choosing the steps (3 atoms): 206 s on 8 vCPUs (AMD EPYC).", "single points of a molecule in VASP, in rev-vdW-DF2, optB88-vdW, BEEF-vdW (3 atoms): 410 s on 8 vCPUs (AMD EPYC).", "single points of a molecule in VASP, in r²SCAN+rVV10 (3 atoms): 295 s on 8 vCPUs (AMD EPYC).", "search over packings with the learned potential PET-MAD-S and D3 (60 atoms): 500 s on 16 vCPUs (AMD EPYC).", "rev-vdW-DF2 relaxation in VASP, with the learned potential PET-MAD-S choosing the steps, 10 runs (60 to 142 atoms): 844 to 6,016 s each on 32 vCPUs (AMD EPYC, Intel Xeon).", "rev-vdW-DF2 relaxation in VASP, with the learned potential PET-MAD-S choosing the steps, 3 runs (22 atoms): 263 to 1,599 s each on 16 vCPUs (AMD EPYC).", "single points in VASP, in rev-vdW-DF2, optB88-vdW, BEEF-vdW, 3 runs (60 to 142 atoms): 478 to 1,188 s each on 32 vCPUs (AMD EPYC, Intel Xeon).", "single points in VASP, in r²SCAN+rVV10, 4 runs (22 to 142 atoms): 431 to 1,522 s each on 32 vCPUs (AMD EPYC, Intel Xeon).", "single points in VASP, in rev-vdW-DF2, with spin, 2 runs (60 to 142 atoms): 355 to 601 s each on 32 vCPUs (AMD EPYC).", "single points in VASP, in rev-vdW-DF2, optB88-vdW, BEEF-vdW (22 atoms): 398 s on 16 vCPUs (AMD EPYC).", "search over packings with the learned potential PET-MAD-S and D3 (142 atoms): 1,500 s on 32 vCPUs (AMD EPYC)."]}